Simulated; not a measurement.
{"material": "P-42₁m BaS₃(101) on R-3m KTbS₂(0001)", "family": "junctions of semiconductors and insulators", "design": {"substrate": "KTbS2", "film": "BaS3", "fit": 1}, "method": "One abrupt interface between two stoichiometric slabs in vacuum, at 0 K, with the film strained to the substrate. Indices are on the axes of each space group's standard setting. Each crystal was relaxed beforehand in r²SCAN+rVV10 in VASP. The learned potential PET-MAD ranked its faces and endings, and with D3 chose the arrangement, and but for magnetic metals and some other magnets set the film's thinning and inner displacements and each slab's far face, which DFT holds as they are. r²SCAN+rVV10 in our DFT code (PAW, 480 eV, dipole correction) relaxed up to 6 Å on each side of the interface, and the same atoms of each slab alone, for up to three pairs of endings. The values are those of the pair with the highest work of separation less the cost of its two cuts, which is the potential's less what the bare slabs gain in DFT. Band edges are those of the unstrained bulk crystals in HSE06, plus any spin–orbit shift from r²SCAN in VASP, lined up by the atoms' potentials in each slab's middle, and followed to the interface along any field there.", "check_against_measurements": {"summary": "The valence offsets were compared with published measurements on 103 pairs, whatever face was measured, and the conduction offsets on 40, many of them derived from measured gaps. They were 0.91 and 0.93 eV off (root mean square). Half of the valence offsets were within 0.38 eV, but 19 missed by over 1 eV, and the worst by 3.9 eV. Sorted afterwards, those with a face that is said to be made neutral by a partly filled plane, or with a warning of a field, did no better than predicting no change, and those with a gap of over 6 eV were about 1.2 eV off. The work and the dipole are unchecked. About a fifth of the library was added after this comparison: most of its magnets, ordered alloys and semimetals, every crystal of over 24 atoms, and those with Pr, Nd or a noble gas.", "properties": {"valence offset": {"bar": "missed, with a mean error in a change of 0.92 eV, against a bar of 0.35 and 1.76 for predicting no change", "least_change_taken_as_resolved": "0.95 eV"}, "conduction offset": {"bar": "missed, with a mean error in a change of 0.70 eV, against a bar of 0.35 and 1.42 for predicting no change", "least_change_taken_as_resolved": "0.95 eV"}}}, "known_limit": "Where our DFT code holds a lanthanide's 4f shell in the core, it uses pslibrary's PAW files with an added f projector. That projector was set by agreement with VASP, so a repeat in VASP isn't wholly independent.", "warnings": ["The 4f electrons of Tb are held in the core, as for a trivalent atom, by pslibrary's PAW files with an added f projector that was set by agreement with VASP.", "Nothing tests how far the two crystals would react in time, or whether this interface could be grown. Other faces, endings or oxygen contents can give very different values."], "caution": "Some of these results are doubtful; see the notes after them.", "substrate": {"formula": "KTbS2", "space_group": "R-3m", "lattice_lengths_A": [4.038, 4.038, 21.829], "face": "(0001)", "cells_in_the_ending": 2, "outer_planes_before_relaxing": "K, S₂ at 2.1 Å", "on_the_relaxed_bare_face": "each element's outermost atom lies at a depth of 0.0 Å for K, 1.8 Å for S and 3.3 Å for Tb", "hse06_gap_eV": 3.14, "r2scan_rvv10_gap_without_spin_orbit_coupling_eV": 2.6, "spin_orbit_coupling_included": true, "bare_ionisation_energy_eV": 2.39, "bare_electron_affinity_eV": -0.75}, "film": {"formula": "BaS3", "space_group": "P-42_1m", "lattice_lengths_A": [6.869, 6.869, 4.164], "face": "(101)", "cells_in_the_ending": 1, "outer_planes_before_relaxing": "S, Ba at 0.6 Å, S₂ at 1.3 Å, S₂ at 1.6 Å", "on_the_relaxed_bare_face": "each element's outermost atom lies at a depth of 0.0 Å for S and 0.8 Å for Ba", "note": "The lattice lengths are the unstrained crystal's, and the bare levels the strained film's.", "hse06_gap_eV": 2.45, "r2scan_rvv10_gap_without_spin_orbit_coupling_eV": 1.77, "spin_orbit_coupling_included": true, "bare_ionisation_energy_eV": 5.07, "bare_electron_affinity_eV": 2.62}, "fit": "1 cell of BaS₃(101) on 4 of KTbS₂(0001), with [010] along [1-100], in 56.5 Å² and 96 atoms; the film is strained by +1.8% and +0.5% in the plane and −0.8% along its normal", "values": {"valence_offset_eV": 0.34, "conduction_offset_eV": -0.35, "work_of_separation_J_per_m2": 0.59, "shortest_distance_across_A": 3.01, "interface_dipole_eV": 3.02, "alignment": "straddling (type I), with the lower conduction edge in BaS₃ and the higher valence edge in BaS₃"}, "standard_errors": {}, "definitions": {"valence_offset_eV": "The film's valence edge less the substrate's.", "conduction_offset_eV": "The film's conduction edge less the substrate's.", "work_of_separation_J_per_m2": "The energy to part the interface into two relaxed slabs, with the film still strained.", "shortest_distance_across_A": "The shortest distance between an atom of the substrate and one of the film.", "interface_dipole_eV": "How far joining raises the film's levels against the substrate's, from where a common vacuum level puts them."}, "search": ["the learned potential PET-MAD, with D3's dispersion, relaxed 32 placings, and has a work of separation of 0.62 J/m² for this one", "KTbS₂(0001) is made neutral by a partly filled outer plane, and ends, before relaxing and in 2 cells of its face, in K, S₂ at 2.1 Å", "BaS₃ ends, before relaxing and in one cell of its face, in S, Ba at 0.6 Å, S₂ at 1.3 Å, S₂ at 1.6 Å", "the potential has no spin, and was given Y in place of Tb"], "other_endings": [], "bonding": "shortest distance across 3.01 Å (S–K, the film's atom first); contacts within 1.17 times their covalent radii and 0.7 Å of both atoms' shortest: S–K 8.9 per nm² at 3.01–3.13 Å, Ba–S 5.3 per nm² at 3.34–3.43 Å", "structure": {"cell_A": [[-6.057, -3.497, 0.0], [4.038, -6.994, 0.0], [0.0, 0.0, 56.0]], "symbols": "K S S Tb Tb S S K K S S Tb Tb S S K K S S Tb Tb S S K K S S Tb Tb S S K K S S Tb Tb S S K K S S Tb Tb S S K S Ba S S S S Ba S S Ba S S S S Ba S S Ba S S S S Ba S S Ba S S S S Ba S S Ba S S S S Ba S S Ba S S S S Ba S", "substrate_atoms": 48, "positions_from_the_learned_potential_A": [[-2.05, -3.51, 6.57], [-4.03, -4.66, 8.44], [-0.01, -4.67, 8.4], [0.02, -2.32, 9.87], [-2.04, -5.84, 9.92], [-2.0, -3.49, 11.38], [2.0, -3.51, 11.38], [0.0, -4.66, 13.51], [-4.04, -4.66, 13.51], [-2.02, -5.83, 15.66], [0.0, -2.33, 15.66], [-4.04, -6.99, 17.15], [-2.02, -3.5, 17.15], [-0.0, -4.66, 18.64], [-4.04, -4.66, 18.64], [0.0, -2.33, 20.79], [-2.02, -5.83, 20.79], [-2.02, -3.51, 22.92], [2.01, -3.49, 22.91], [-4.06, -4.68, 24.42], [-0.0, -4.66, 24.41], [0.03, -2.36, 25.91], [-2.06, -5.86, 25.97], [-2.21, -3.34, 27.83], [-0.03, -7.01, 6.57], [-2.01, -8.15, 8.44], [2.01, -8.17, 8.4], [2.03, -5.82, 9.87], [-0.02, -9.34, 9.92], [0.02, -6.98, 11.38], [4.02, -7.0, 11.38], [2.02, -8.16, 13.51], [-2.02, -8.16, 13.51], [0.0, -9.33, 15.66], [2.02, -5.83, 15.66], [-2.02, -10.49, 17.15], [0.0, -6.99, 17.15], [2.02, -8.16, 18.64], [-2.02, -8.16, 18.64], [2.02, -5.83, 20.79], [0.0, -9.33, 20.79], [-0.0, -6.98, 22.91], [-0.0, -0.0, 22.9], [-2.03, -8.16, 24.39], [-2.0, -1.16, 24.39], [2.01, -5.78, 25.88], [0.0, -9.3, 25.74], [0.18, -7.15, 27.8], [-1.07, -3.15, 49.43], [-0.73, -6.14, 48.61], [-0.18, -9.42, 48.19], [2.53, -4.74, 48.18], [-2.33, -3.24, 47.8], [2.22, -6.76, 47.89], [0.66, -1.71, 47.14], [-2.8, -7.19, 46.53], [-0.04, -4.87, 45.82], [0.36, -8.04, 45.31], [-3.28, -4.28, 44.6], [3.58, -6.67, 44.57], [-1.39, -5.08, 44.25], [-0.73, -1.72, 44.25], [1.91, -3.72, 43.54], [-1.58, -9.12, 43.0], [1.06, -6.71, 42.32], [-2.6, -2.89, 41.78], [-2.18, -6.17, 41.07], [0.66, -1.56, 41.04], [-0.28, -6.95, 40.75], [0.35, -3.6, 40.72], [2.99, -5.6, 40.0], [-4.53, -4.0, 39.47], [-1.9, -1.59, 38.79], [-1.52, -4.77, 38.25], [-1.09, -8.05, 37.54], [1.74, -3.44, 37.51], [0.81, -8.83, 37.22], [1.44, -5.48, 37.19], [0.04, -0.48, 36.47], [-3.45, -5.88, 35.94], [-0.81, -3.47, 35.25], [-0.43, -6.65, 34.72], [-4.05, -2.99, 34.03], [2.84, -5.29, 34.01], [-2.14, -3.75, 33.69], [2.53, -7.33, 33.67], [1.1, -2.44, 32.85], [-2.38, -7.73, 32.42], [0.4, -5.38, 31.31], [0.6, -8.66, 31.33], [-3.02, -4.79, 30.42], [3.81, -6.95, 30.59], [-1.1, -5.38, 29.89], [-0.46, -1.98, 30.06], [2.02, -3.63, 28.5], [-1.56, -9.36, 28.96]], "relaxed_positions_A": [[-2.05, -3.51, 6.57], [-4.03, -4.66, 8.44], [-0.01, -4.67, 8.4], [0.02, -2.32, 9.87], [-2.04, -5.84, 9.92], [-2.0, -3.49, 11.38], [2.0, -3.51, 11.38], [0.0, -4.66, 13.51], [-4.04, -4.66, 13.51], [-2.02, -5.83, 15.66], [0.0, -2.33, 15.66], [-4.04, -6.99, 17.15], [-2.02, -3.5, 17.15], [0.0, -4.66, 18.64], [-4.04, -4.66, 18.64], [0.0, -2.33, 20.79], [-2.02, -5.83, 20.79], [-2.01, -3.51, 22.94], [2.01, -3.49, 22.92], [-4.05, -4.67, 24.43], [0.0, -4.65, 24.43], [0.04, -2.37, 25.94], [-2.06, -5.87, 26.01], [-2.2, -3.33, 27.85], [-0.03, -7.01, 6.57], [-2.01, -8.15, 8.44], [2.01, -8.17, 8.4], [2.03, -5.82, 9.87], [-0.02, -9.34, 9.92], [0.02, -6.98, 11.38], [4.02, -7.0, 11.38], [2.02, -8.16, 13.51], [-2.02, -8.16, 13.51], [0.0, -9.33, 15.66], [2.02, -5.83, 15.66], [-2.02, -10.49, 17.15], [0.0, -6.99, 17.15], [2.02, -8.16, 18.64], [-2.02, -8.16, 18.64], [2.02, -5.83, 20.79], [0.0, -9.33, 20.79], [0.0, -6.98, 22.93], [0.0, -0.0, 22.92], [-2.03, -8.16, 24.41], [-1.99, -1.16, 24.41], [2.01, -5.78, 25.91], [0.0, -9.3, 25.77], [0.19, -7.14, 27.83], [-1.07, -3.17, 49.43], [-0.74, -6.16, 48.61], [-0.18, -9.44, 48.18], [2.53, -4.76, 48.18], [-2.34, -3.26, 47.8], [2.22, -6.78, 47.89], [0.66, -1.74, 47.14], [-2.8, -7.22, 46.53], [-0.04, -4.89, 45.81], [0.35, -8.07, 45.3], [-3.28, -4.3, 44.6], [3.58, -6.69, 44.57], [-1.4, -5.11, 44.25], [-0.74, -1.75, 44.24], [1.91, -3.74, 43.53], [-1.58, -9.14, 43.0], [1.05, -6.73, 42.31], [-2.61, -2.91, 41.78], [-2.18, -6.2, 41.06], [0.65, -1.59, 41.03], [-0.28, -6.98, 40.74], [0.35, -3.63, 40.71], [2.99, -5.62, 40.0], [-4.54, -4.03, 39.46], [-1.9, -1.61, 38.78], [-1.52, -4.79, 38.24], [-1.1, -8.08, 37.53], [1.74, -3.47, 37.5], [0.8, -8.86, 37.21], [1.43, -5.5, 37.18], [0.04, -0.51, 36.46], [-3.45, -5.91, 35.93], [-0.81, -3.49, 35.25], [-0.44, -6.67, 34.71], [-4.05, -3.0, 34.03], [2.83, -5.3, 34.02], [-2.14, -3.76, 33.68], [2.53, -7.34, 33.67], [1.11, -2.45, 32.85], [-2.39, -7.75, 32.42], [0.38, -5.38, 31.35], [0.59, -8.67, 31.33], [-3.02, -4.79, 30.42], [3.81, -6.94, 30.6], [-1.1, -5.39, 29.91], [-0.47, -1.96, 30.07], [2.03, -3.61, 28.45], [-1.57, -9.36, 28.97]], "largest_force_eV_per_A": 0.072}, "notes_on_the_results": {"warnings": ["KTbS₂'s bare levels, and so the dipole, are those of its partly filled plane, and may be far from a real surface's. So may the line-up, where the crystals hardly bond."]}, "run_times": ["structure search with the learned potential PET-MAD and D3 (96 atoms): 107 s on 16 vCPUs (Intel Xeon).", "r²SCAN+rVV10 potentials and edges of a bulk crystal in our DFT code, 2 runs (4 to 8 atoms): 4 to 10 s each on 16 vCPUs (AMD EPYC, Intel Xeon).", "HSE06 band edges of a bulk crystal in our DFT code (4 atoms): 38 s on 16 vCPUs (Intel Xeon).", "HSE06 band edges of a bulk crystal in our DFT code (8 atoms): 15 s on 16 vCPUs (Intel Xeon).", "r²SCAN+rVV10 relaxation of a slab in our DFT code, 3 runs (48 to 96 atoms): 46 to 214 s each on 16 vCPUs (Intel Xeon).", "r²SCAN+rVV10 single point of a slab in our DFT code, 3 runs (48 to 96 atoms): 31 to 254 s each on 16 vCPUs (Intel Xeon)."]}